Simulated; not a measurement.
{"film": "amorphous In–Zn oxide (In:Zn = 2:1)", "defect": "one added F", "series": "Added F atoms in amorphous In–Zn oxide (In:Zn = 2:1), from site to site", "method": "Plane-wave PAW DFT in our DFT code, at the one k-point (¼, ¼, ¼) and at the film's own fixed lattice. r²SCAN found the structures, with the middle of a smooth cutoff at 330 eV in the searches and then at 540 eV. HSE06, DD-PBE0 and HISS are single points at those structures, at 510 eV. DD-PBE0 has 1/ε∞ = 0.246 of exact exchange, by the film's calculated ε∞, and HISS is a double range-separated hybrid. An even number of electrons was relaxed without spin, and then tested for a lower magnetic state in r²SCAN, but not in the hybrids. \"HSE06, relaxed\" is no single point, but has each structure converged again in HSE06. At each charge DFT relaxed starting structures about the site. Where a first round of those gave a form of the wanted sort, with an even number of electrons, a learned potential proposed more. The lowest form of that sort was taken, which needn't be the lowest in the cell. Where hops were searched, it then settled, step by step, into any lower minimum that it reaches with its charge kept, either over less than 0.2 eV or, if that minimum is no hop away, by a way no higher than its lowest hop. The film wasn't annealed about it. Only the ion F⁻ was searched, between the film's atoms or in the place of an O that it pushes out. The first starts lay within about 3.5 Å of the chosen O, and were followed wherever they relaxed to. A hop moves the defect by over 1.5 Å, or changes which anions are bonded to each other. It keeps its charge all the way, and in r²SCAN has a barrier back of at least 0.15 eV. Ways on which the charge leaves for a band weren't aimed at, and don't count. A move of under 2.5 Å counts only if the ion both loses a metal and gains one. Changing places with an O was hardly searched. A hop may only cross the void that it's in, and leaving that can take several times as much, so the lowest doesn't show how mobile it is. A hop's barrier is r²SCAN's highest saddle over the start, with no zero-point energy or correction for images. Where it has several, those within 0.1 eV of that one were tested too, and some lower ones, as where its prefactor is large. Its rate adds the waiting time over any of them that lengthens the wait by a quarter or more in some method. An untested one may still be the slowest. A rate is along that one way, and counts no time in any minimum but the start. A hop's end may fall further. A single hop may be undone, so these aren't the activation energies of diffusion. Climbing-image nudged elastic bands (NEBs) ran towards the likeliest neighbouring minima. A saddle was sought at each hump, and any that converged was relaxed down both sides, until saddles, or NEBs with no hump, joined the two ends, or a few rounds had run. The lowest hops found are given, with each sort of end in turn. Rates are from harmonic transition-state theory with quantum modes and no thermal expansion, times Skodje and Truhlar's tunnelling factor for a parabolic barrier. A prefactor is one saddle's rate divided by exp(−barrier/kT), so it includes the zero-point energy, which the barrier leaves out. Every method's rate has r²SCAN's prefactor, in which any other mode within 15 cm⁻¹ of zero counts as 15. The modes are the whole cell's, at the lower cutoff. Structures and charges are r²SCAN's. A way that was still unjoined after a few rounds of NEBs was dropped, unless those put it under every joined hop, in which case more were run. In, Ga and Zn count as bonded to O, F or N within 2.65, 2.35 and 2.5 Å, and to Cl within 0.35 more. Two anions are bonded within 2.1 Å, or 2.3 with Cl. A metal's count of O leaves out an added O₂. Its bond to O is broken or made if it passes that length by 0.15 Å on both sides.", "film's_making": "The film is modelled by 8 cubic, periodic and stoichiometric cells of 168 atoms, with no surface and no hydrogen of their own. A learned potential cooled each from a melt, at 30 K/ps from 1,900 to 700 K, at no pressure. Most compositions were cooled more slowly, but those like this one then tend to crystallise. r²SCAN relaxed the cells to zero pressure, though a cube keeps a shear stress of about 1 GPa, and aged them: it put a vacancy (neutral, and +2) or a proton at each O, or a hydride beside each metal atom, relaxed, undid that and relaxed again, and kept any form that was over 0.04 eV lower with no O–O or metal–metal bond. A wider search can still find lower ones. A sputtered or ALD film isn't made so, and its structure may differ.", "known_errors": "At 14 sites of seven such defects in two compositions, r²SCAN's search was repeated with about twice the starts and paths. Two, of F and Cl in an O's place, found lower starts and hadn't ended. Of the others' 14 lowest barriers, eight stayed within 0.05 eV, and six fell, by 3 to 23%, so a lower hop is often missed. Converged again in cells four times as large, in r²SCAN at the lower cutoff, 13 barriers moved by 0.06 eV (root mean square; 4% of their mean), and one of them by about 20%. Another, which moves 26 atoms, didn't converge there. At the same structures, 94 r²SCAN barriers, none of them O₂'s, differed in VASP by 0.05 eV (root mean square; 4% of their mean), and the oxide ion's by 9%. Against the RPA at the same structures, 131 barriers of F, Cl, N₂ and the oxide ion differed by 8% in r²SCAN, 4% in HSE06, 5% in DD-PBE0 and 14% in HISS (root mean squares, over their mean of 1.3 eV). These defects' prefactors weren't tested, and nor was the harmonic approximation.", "lab_check": "We know of no measured barrier or rate that is surely this defect's, so these values are unchecked.", "cell": {"atoms": "In48 Zn24 O96", "side_Å": 13.01, "film's_density_g/cm³": 6.48}, "site": "cell 6, site 158, an O that was chosen at random, apart from its cell's others", "charges": [{"charge": "−1", "start": {"it_is": "a fluoride ion", "its_anions": [{"atom": "F", "its_metals_(and_how_many_O_each_has)": "In at 2.17 Å (5 O), In at 2.24 Å (5 O)", "Bader_charge_e": -0.8}]}, "search": "21 relaxations at neighbouring places, 16 NEBs and 19 saddles, some of which may be the same", "hops": [{"hop": "F moves to another place", "its_move_Å": 3.7, "its_metals": {"kept": "none", "lost": "In2", "gained": "Zn4"}, "saddles_on_the_way": 3, "film's_change": {"furthest_move": "F by 3.70 Å", "move_over_0.5_Å": "1 F and 3 O", "bonds_broken": "3 Zn–O", "bonds_made": "3 In–O and 1 Zn–O"}, "saddle": {"its_unstable_mode_moves_most": "F", "its_anions": [{"atom": "F", "its_metals_(and_how_many_O_each_has)": "Zn at 1.98 Å (3 O), Zn at 1.98 Å (4 O), In at 2.36 Å (5 O)", "Bader_charge_e": -0.79}], "atoms_within_3.5_Å_of_the_moving_F_xyz": "F 0.00 0.00 0.00; Zn -1.62 -0.38 -1.08; Zn 1.49 1.30 0.16; In -0.26 -0.77 2.21; O 0.96 0.94 2.12; O -0.93 -2.22 0.85; O -2.38 1.18 -0.15; Zn -1.25 2.07 1.14; O -0.54 -0.02 -2.70; O 1.93 0.82 -1.81; Zn 0.48 1.80 -2.50; O -1.76 0.83 2.53; O 3.14 0.35 0.71; O 1.54 -2.03 2.29", "imaginary_wavenumber_cm⁻¹": 84}, "end": {"it_is": "a fluoride ion", "its_anions": [{"atom": "F", "its_metals_(and_how_many_O_each_has)": "Zn at 1.91 Å (4 O), Zn at 2.09 Å (3 O), Zn at 2.19 Å (4 O), Zn at 2.21 Å (4 O)", "Bader_charge_e": -0.8}]}, "end_over_the_start_eV": {"r²SCAN": 0.31, "HSE06": 0.3, "DD-PBE0": 0.3, "HISS": 0.28, "HSE06, relaxed": 0.29}, "barrier_eV": {"r²SCAN": 0.63, "HSE06": 0.52, "DD-PBE0": 0.52, "HSE06, relaxed": 0.48}, "barrier's_range_across_methods": {"eV": 0.24, "percent_of_their_mean": 46}, "repeats": [{"method": "Exact exchange with RPA correlation in our DFT code, on r²SCAN's orbitals, with a screening cutoff of 200 eV and at the same k-point and structures. The program warns of so coarse a mesh, but in one InGaZnO₄ cell a 2×2×2 one moved a level and two barriers of vacancies or H by under 0.01 eV (about 1% of a barrier).", "barrier_eV": 0.46}], "zero-point_change_eV": 0.04, "other_saddles_that_slow_it": [{"over_r²SCAN's_highest_eV": {"r²SCAN": -0.31, "HSE06": -0.14, "DD-PBE0": -0.14, "HISS": 0.06}, "imaginary_wavenumber_cm⁻¹": 47, "zero-point_change_eV": -0.01, "prefactor_THz": {"100 °C": 5.8, "250 °C": 5.6, "400 °C": 5.5}}], "rates": {"100 °C": {"prefactor_THz": 1.3, "log10_of_the_rate_per_second": {"r²SCAN": 3.6, "HSE06": 5.1, "DD-PBE0": 5.1, "HISS": 6.3, "HSE06, relaxed": 5.6}, "range_in_decades": 2.8}, "250 °C": {"prefactor_THz": 1.7, "log10_of_the_rate_per_second": {"r²SCAN": 6.1, "HSE06": 7.2, "DD-PBE0": 7.2, "HISS": 8.1, "HSE06, relaxed": 7.6}, "range_in_decades": 1.9}, "400 °C": {"prefactor_THz": 1.9, "log10_of_the_rate_per_second": {"r²SCAN": 7.5, "HSE06": 8.4, "DD-PBE0": 8.4, "HISS": 9.0, "HSE06, relaxed": 8.7}, "range_in_decades": 1.5}}, "notes": ["Its rates count the other saddle given too, while the barrier and the prefactor beside them are those of r²SCAN's highest alone. A height over it is from single points at both saddles, as the search left them, with spin tested only at a narrow gap. Relaxed HSE06 takes HSE06's."]}, {"hop": "F moves to another place", "its_move_Å": 3.6, "its_metals": {"kept": "none", "lost": "In2", "gained": "In2Zn"}, "saddles_on_the_way": 1, "film's_change": {"furthest_move": "F by 3.60 Å", "move_over_0.5_Å": "1 F and 1 O", "bonds_broken": "1 Zn–O"}, "saddle": {"its_unstable_mode_moves_most": "F", "its_anions": [{"atom": "F", "its_metals_(and_how_many_O_each_has)": "Zn at 1.96 Å (4 O), In at 2.60 Å (5 O)", "Bader_charge_e": -0.81}], "atoms_within_3.5_Å_of_the_moving_F_xyz": "F 0.00 0.00 0.00; Zn -0.82 1.56 0.85; O 0.90 -2.16 0.94; O -0.04 2.42 -0.85; In 2.36 -1.09 -0.13; O -0.31 0.41 2.62; In -1.03 -2.62 0.23; O -1.57 -1.68 -1.66; O 1.67 -0.91 -2.15; O -2.78 0.93 1.08; In 1.93 1.92 -1.63; Zn 0.26 -2.25 -2.35; In -3.19 -0.36 -0.64; In 1.02 -1.32 2.86; O -2.83 -1.76 0.85; O 3.35 0.75 -0.44; In -2.18 -0.64 2.62", "imaginary_wavenumber_cm⁻¹": 126}, "end": {"it_is": "a fluoride ion", "its_anions": [{"atom": "F", "its_metals_(and_how_many_O_each_has)": "Zn at 1.99 Å (4 O), In at 2.21 Å (6 O), In at 2.52 Å (5 O)", "Bader_charge_e": -0.8}]}, "end_over_the_start_eV": {"r²SCAN": 0.34, "HSE06": 0.41, "DD-PBE0": 0.4, "HISS": 0.43, "HSE06, relaxed": 0.4}, "barrier_eV": {"r²SCAN": 0.78, "HSE06": 0.84, "DD-PBE0": 0.84, "HISS": 0.93, "HSE06, relaxed": 0.83}, "barrier's_range_across_methods": {"eV": 0.14, "percent_of_their_mean": 17}, "zero-point_change_eV": -0.01, "rates": {"100 °C": {"prefactor_THz": 4.0, "log10_of_the_rate_per_second": {"r²SCAN": 2.0, "HSE06": 1.3, "DD-PBE0": 1.3, "HISS": 0.1, "HSE06, relaxed": 1.4}, "range_in_decades": 1.9}, "250 °C": {"prefactor_THz": 4.0, "log10_of_the_rate_per_second": {"r²SCAN": 5.1, "HSE06": 4.5, "DD-PBE0": 4.5, "HISS": 3.7, "HSE06, relaxed": 4.6}, "range_in_decades": 1.4}, "400 °C": {"prefactor_THz": 4.0, "log10_of_the_rate_per_second": {"r²SCAN": 6.8, "HSE06": 6.3, "DD-PBE0": 6.3, "HISS": 5.7, "HSE06, relaxed": 6.4}, "range_in_decades": 1.1}}}], "barriers_of_the_other_hops_that_were_found,_in_r²SCAN_at_the_lower_cutoff_eV": [1.56, 2.42]}], "note_on_the_runs": "A run of rough relaxations has up to four, with the time of all and the steps of the longest.", "run_times": ["rough r²SCAN relaxations of a search, in our DFT code, 6 runs (169 atoms): 74 to 586 s each on 4 vCPUs (AMD EPYC).", "rough r²SCAN bands, with their saddles and descents, in our DFT code, 16 runs (169 atoms): 480 to 2,922 s each on 4 vCPUs (AMD EPYC, AMD EPYC 9755, Intel Xeon).", "r²SCAN saddle search and single point, in our DFT code, 2 runs (169 atoms): 213 to 346 s each on 8 vCPUs (AMD EPYC, AMD EPYC 9755).", "single points in HSE06, DD-PBE0, HISS, with the search for lower states, in our DFT code, 3 runs (169 atoms): 673 to 878 s each on 16 vCPUs (AMD EPYC, Intel Xeon).", "HSE06 saddle search and single point, in our DFT code, 2 runs (169 atoms): 793 to 857 s each on 16 vCPUs (AMD EPYC, Intel Xeon).", "r²SCAN relaxation and single point, in our DFT code, 2 runs (169 atoms): 342 to 350 s each on 8 vCPUs (AMD EPYC 9755, Intel Xeon).", "HSE06 relaxation and single point, in our DFT code (169 atoms): 707 s on 16 vCPUs (AMD EPYC 9755).", "the whole cell's rough r²SCAN force constants, by finite differences, in our DFT code, 3 runs (169 atoms): 14,924 to 28,098 s each on 4 vCPUs (AMD EPYC, Intel Xeon).", "single points in HSE06, DD-PBE0, HISS, with the search for lower states, in our DFT code (169 atoms): 41 s on one H100.", "HSE06 relaxation and single point, in our DFT code (169 atoms): 24 s on one H100.", "single point with r²SCAN, then the RPA, in our DFT code, 2 runs (169 atoms): 101 to 102 s each on one H100.", "the whole cell's rough r²SCAN force constants, by finite differences, in our DFT code (169 atoms): 209 s on one H100.", "single points in r²SCAN, HSE06, DD-PBE0, HISS, with the search for lower states, in our DFT code, 2 runs (169 atoms): 46 s each on one H100."]}